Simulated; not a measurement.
{"reaction": "Hf(CH3O)3Cp + Si(NH2)4 → Hf(CH3O)2(NH2)Cp + Si(NH2)3(OCH3)", "site": "Si(NH2)4 stands for an amino group. The surface is silicon nitride.", "what": "Exchange. It breaks Hf–O and Si–N, and makes Hf–N and Si–O.", "abbreviations": {"Cp": "cyclopentadienyl, C5H5"}, "about": "In area-selective deposition, unwanted growth often starts at a few sites or flaws of the surface that should stay bare. This is one first reaction at such a site, of a precursor, a fragment of one, an inhibitor, a co-reactant or a by-product. The second reactant is a small molecule that stands for one site of a surface, and its other groups only cap the bonds that would go on into the solid. It's free in the gas, so it lacks the solid's stiffness, crowding and neighbouring sites, and a cap that bends round and binds can set a value or a trend. Each molecule is taken as a monomer, though some dimerise, as many of Al's do. The entropies and rates are those of two free molecules, so they don't give a chance of sticking to a surface. The reaction was listed by rule, so the same pair may react faster in another way, and its molecules may never have been made. A complex may be held by a cap, and needn't be the lowest. Formulas show which atoms were joined at the start, and no multiple bonds.", "method": {"program": "PySCF 2.15.1, in Gaussian basis sets with density fitting. Elements beyond Kr have scalar-relativistic core potentials, and lighter ones no relativity.", "search": "The learned potential OrbMol-v2 searched each molecule's shapes, conformers and spins. It sought the path from random guesses with the bonds half made, and by drawing the free molecules together, and followed each saddle down on both sides. Isomers of one complex are taken to interconvert freely.", "structures": "The lowest few forms of each molecule and the lowest path's saddles were relaxed in ωB97X-D3(BJ), in def2-TZVP with def2-SVP on C and H. So were that path's intermediates, and the reactants' complex and the deepest one where the potential binds them by over 34 kJ/mol, in one whole spin. That functional also gave the harmonic vibrations (by finite differences), the dipoles, the Mayer bond orders and the Hirshfeld charges, whose free atoms are spherical, spin-restricted Hartree–Fock ones.", "energies": "Single points on those structures in def2-TZVPD, with no counterpoise correction. ωB97M-V is the main method, and each molecule has the spin that is lowest in it. Open shells are unrestricted, and so is a singlet saddle, pair's complex or molecule with a partly filled d shell, where ωB97X-D3(BJ) finds that lower. Those states were tested for stability only in that functional, from which the others start. The d⁰ molecules of Cr, Ru and Os were tested too, unless a doubt says otherwise, but are taken as open shells only where all four functionals prefer that by 8 kJ/mol or more, since exact exchange favours it. Other singlet molecules are restricted and untested. r²SCAN has no exact exchange, and usually puts barriers too low. Spin–orbit coupling is left out, but for the levels of free O, OH and halogen atoms, which are from separate first-order PBE0 runs in our DFT code.", "thermal_terms": "Ideal gases at 1 bar, of rigid rotors with unscaled harmonic vibrations, each in one conformer. The entropy of modes under about 100 cm⁻¹ is damped by Grimme's formula. All the methods share these terms.", "rates": "Transition-state theory from the free reactants over each saddle, with Eckart's tunnelling. That is in series with their meeting, as hard spheres 5 Å across, and with the products' parting, by detailed balance with such a meeting (or for a single product, with its falling apart at kT/h). They're forward rates, in the limit of high pressure, with any complex in a steady state. An error of 10 kJ/mol changes one eightfold at 300 °C. The shared entropies' error can be tenfold too, and isn't in the spread."}, "known_errors": ["Against measurements on small molecules, ωB97M-V missed three of our five marks. Its reaction enthalpies are off by 7 kJ/mol on average (8%) in 27 cases with no transition metal, which passed, and by 20 (24%) in 14 with one, which missed. Its 16 rates of abstraction are off threefold on average, which passed. Its 12 other rates are off twentyfold, and their changes between like cases by 106%, which missed. The worst are its only two of transition metals: Ti(NMe2)4 with NH3 is ten million times too slow, for no known reason, and Fe(CO)4 with H2, which changes spin, 20,000 times too fast. Its 20 activation energies are off by 7 kJ/mol (42%), which missed. In that order CCSD(T), which lacks that Ti case, is off by 6%, 16%, elevenfold, eightfold and 21%. Four more cases have no calculated rate. Nearly all the rates are of silanes and germanes, and none is of Mo, W, Ru, Rh or Ir, nor of an exchange between centres, a silylation, an addition to an oxo or a transfer of O.", "In 47 random cases with a rate, most of them small, a separate search from other random starts gave one over ten times higher in 1 (2%), by 300,000 times, and over ten times lower in 2.", "DFT refines only the potential's lowest saddle for a stage, unless that fails. ", "No site's model was checked against a measurement on a surface. So a small difference between two sites may be chance."], "molecules": {"Hf(CH3O)3Cp": {"spin": "singlet", "reacting_bonds": ["Hf–O 1.94 Å, order 1.02"], "charges_e": ["Hf +0.73"], "dipole_D": 1.52, "symmetry_number": 1}, "Si(NH2)4": {"spin": "singlet", "reacting_bonds": ["Si–N 1.72 Å, order 1.18"], "charges_e": ["Si +0.46"], "dipole_D": 0.01, "symmetry_number": 4}, "Hf(CH3O)2(NH2)Cp": {"spin": "singlet", "reacting_bonds": ["Hf–N 2.06 Å, order 1.08"], "charges_e": ["Hf +0.69"], "dipole_D": 0.9, "symmetry_number": 1}, "Si(NH2)3(OCH3)": {"spin": "singlet", "reacting_bonds": ["Si–O 1.65 Å, order 1.14"], "charges_e": ["Si +0.49"], "dipole_D": 1.19, "symmetry_number": 1}}, "reaction_enthalpy_at_298_K_kJ_mol": {"ωB97M-V": 22.0, "PW6B95-D3(BJ)": 24.5, "PBE0-D3(BJ)": 24.4, "r²SCAN-D4": 24.0, "range": "2.5 kJ/mol, 11% of their mean size", "signs": "agree"}, "of_which_zero_point_kJ_mol": -3.0, "reaction_entropy_at_298_K_J_mol_K": 24.6, "ωB97M-V_reaction_free_energy_at_1_bar_kJ_mol": {"100 °C": 12.6, "200 °C": 9.7, "300 °C": 6.8, "400 °C": 3.8}, "paths": [{"whole_spin": "singlet", "tries": 296, "path": "The lowest found. A lower one may exist.", "stages": [{"imaginary_mode_cm-1": "261i", "enthalpy_over_the_free_reactants_at_298_K_kJ_mol": {"ωB97M-V": -58.4, "PW6B95-D3(BJ)": -62.1, "PBE0-D3(BJ)": -48.3, "r²SCAN-D4": -48.7, "range": "13.8 kJ/mol, 25% of their mean size", "signs": "agree"}, "of_which_zero_point_kJ_mol": 15.5, "entropy_at_298_K_J_mol_K": -237.9, "parting": ["Hf–O 2.21 Å, order 0.50", "Si–N 1.80 Å, order 0.97"], "forming": ["Hf–N 2.38 Å, order 0.45", "Si–O 1.96 Å, order 0.54"], "other_bonds_between_the_two": ["Hf–N 2.40 Å, order 0.40"], "charge_on_the_first_reactants_atoms_e": -0.11, "structure_Å": "Hf 0.00 0.00 0.00; C 0.19 -0.33 3.14; H 0.21 -1.44 3.17; H -0.42 0.01 4.00; H 1.22 0.03 3.32; O -0.33 0.15 1.95; C 2.05 2.36 -0.84; H 1.90 3.19 -0.12; H 3.13 2.31 -1.07; H 1.52 2.63 -1.78; O 1.60 1.15 -0.32; C 1.75 -1.06 -2.45; H 1.49 -0.10 -2.92; H 1.85 -1.83 -3.24; H 2.75 -0.94 -1.98; O 0.76 -1.42 -1.52; C -1.03 1.31 -1.93; H -0.39 1.55 -2.77; C -1.82 0.15 -1.78; H -1.88 -0.67 -2.50; C -2.48 0.22 -0.53; H -3.15 -0.53 -0.11; C -2.11 1.44 0.09; H -2.41 1.76 1.09; C -1.21 2.10 -0.76; H -0.72 3.06 -0.55; N 1.83 -1.40 0.67; H 2.12 -1.51 1.63; H 2.54 -0.88 0.17; Si 1.01 -2.77 -0.11; N 1.20 -3.87 1.25; H 0.80 -4.80 1.27; H 1.65 -3.64 2.12; N -0.71 -2.27 0.13; H -1.12 -2.62 0.98; H -1.32 -2.44 -0.66; N 1.47 -3.87 -1.33; H 1.89 -4.76 -1.10; H 1.38 -3.71 -2.32"}, {"imaginary_mode_cm-1": "119i", "enthalpy_over_the_free_reactants_at_298_K_kJ_mol": {"ωB97M-V": -24.5, "PW6B95-D3(BJ)": -20.1, "PBE0-D3(BJ)": -7.7, "r²SCAN-D4": -11.6, "range": "16.8 kJ/mol, 105% of their mean size", "signs": "agree"}, "of_which_zero_point_kJ_mol": 10.5, "entropy_at_298_K_J_mol_K": -230.9, "parting": ["Hf–O 2.38 Å, order 0.27", "Si–N 2.68 Å, order 0.18"], "forming": ["Hf–N 2.19 Å, order 0.85", "Si–O 1.67 Å, order 0.96"], "other_bonds_between_the_two": ["Hf–N 2.41 Å, order 0.35"], "charge_on_the_first_reactants_atoms_e": -0.07, "structure_Å": "Hf 0.00 0.00 0.00; C 2.01 1.41 2.28; H 2.86 2.08 2.47; H 2.25 0.38 2.60; H 1.13 1.75 2.83; O 1.74 1.36 0.88; C 0.88 -2.56 1.78; H 1.92 -2.90 1.96; H 0.36 -2.56 2.76; H 0.39 -3.32 1.14; O 0.86 -1.30 1.20; C -1.48 0.49 2.65; H -1.78 1.28 3.37; H -0.77 -0.18 3.17; H -2.39 -0.11 2.43; O -0.93 1.06 1.50; C -0.97 -1.08 -2.12; H -0.38 -1.07 -3.03; C -0.93 -2.08 -1.12; H -0.28 -2.96 -1.12; C -1.85 -1.71 -0.10; H -2.03 -2.27 0.82; C -2.45 -0.49 -0.47; H -3.17 0.07 0.12; C -1.90 -0.09 -1.72; H -2.17 0.80 -2.27; N 1.61 0.35 -1.44; H 2.51 0.04 -1.11; H 1.54 0.09 -2.41; Si 1.46 2.68 -0.11; N 2.59 3.15 -1.29; H 3.31 3.80 -1.05; H 2.87 2.47 -1.98; N 1.41 4.01 0.97; H 1.36 4.95 0.60; H 0.86 3.94 1.82; N -0.13 2.29 -0.75; H -0.21 2.37 -1.75; H -0.90 2.77 -0.29"}], "lowest_complexes_found": [{"what": "an intermediate with both the old and the new bonds", "enthalpy_over_the_free_reactants_at_298_K_kJ_mol": {"ωB97M-V": -62.9, "PW6B95-D3(BJ)": -65.2, "PBE0-D3(BJ)": -53.3, "r²SCAN-D4": -53.9, "range": "11.9 kJ/mol, 20% of their mean size", "signs": "agree"}, "entropy_at_298_K_J_mol_K": -234.7, "parting": ["Hf–O 2.25 Å, order 0.41", "Si–N 1.79 Å, order 0.99"], "forming": ["Hf–N 2.39 Å, order 0.46", "Si–O 1.89 Å, order 0.64"], "other_bonds_between_the_two": ["Hf–N 2.40 Å, order 0.44"], "charge_on_the_first_reactants_atoms_e": -0.08}, {"what": "the reactants' complex", "enthalpy_over_the_free_reactants_at_298_K_kJ_mol": {"ωB97M-V": -59.3, "PW6B95-D3(BJ)": -53.8, "PBE0-D3(BJ)": -47.1, "r²SCAN-D4": -49.7, "range": "12.2 kJ/mol, 23% of their mean size", "signs": "agree"}, "entropy_at_298_K_J_mol_K": -205.2, "parting": ["Hf–O 2.08 Å, order 0.81", "Si–N 1.76 Å, order 1.02"], "forming": ["Hf–N 2.41 Å, order 0.36", "Si–O 2.90 Å, order 0.03"], "other_bonds_between_the_two": ["Hf–N 2.45 Å, order 0.34"], "charge_on_the_first_reactants_atoms_e": -0.34}]}], "rates": {"°C": [100, 200, 300, 400], "log10_rate_constant_cm3_per_molecule_and_s": {"ωB97M-V": [-14.9, -15.3, -15.5, -15.6], "PW6B95-D3(BJ)": [-15.5, -15.8, -15.9, -15.9], "PBE0-D3(BJ)": [-17.3, -17.2, -17.0, -16.9], "r²SCAN-D4": [-16.7, -16.7, -16.7, -16.6], "range": [2.4, 1.9, 1.5, 1.3]}, "ωB97M-V_log10_chance_per_collision": [-5.3, -5.8, -6.0, -6.1], "ωB97M-V_limited_at_300_°C_by": "a saddle", "ωB97M-V_tunnelling_factor_at_the_highest_saddle": [1.0, 1.0, 1.0, 1.0]}, "doubts": ["Some of these results are doubtful; see the notes after them."], "notes_on_the_results": {"doubts": ["The highest saddle is also held by another of the model's groups (Hf–N 2.41 Å, order 0.35). Unless that is a neighbouring group of the site itself, a surface may not offer it, so the saddle may lie too low.", "Its highest saddle lies below the free reactants in electronic energy, where transition-state theory overstates the rate. No barrier was sought on the way into the complex before it."]}, "run_times": ["search over shapes, conformers and spins, with the learned potential OrbMol-v2 (26 atoms): 138 s on 16 vCPUs (AMD EPYC).", "ωB97X-D3(BJ) relaxations and vibrations, and single points in four functionals, in PySCF, 2 runs (24 to 26 atoms): 2,165 to 2,390 s each on 16 vCPUs (AMD EPYC).", "search over shapes, conformers and spins, with the learned potential OrbMol-v2, 3 runs (13 to 24 atoms): 44 to 254 s each on 4 vCPUs (AMD EPYC).", "ωB97X-D3(BJ) relaxations and vibrations, and single points in four functionals, in PySCF, 2 runs (13 to 15 atoms): 249 to 573 s each on 8 vCPUs (AMD EPYC).", "search for a reaction's path, with the learned potential OrbMol-v2, 2 runs (39 atoms): 3,523 to 4,763 s each on 16 vCPUs (AMD EPYC).", "ωB97X-D3(BJ) saddle search and vibrations, and single points in four functionals, in PySCF, 2 runs (39 atoms): 9,210 to 9,473 s each on 32 vCPUs (AMD EPYC).", "ωB97X-D3(BJ) relaxation of a complex, its vibrations, and single points in four functionals, in PySCF, 2 runs (39 atoms): 9,574 to 13,471 s each on 32 vCPUs (AMD EPYC)."]}